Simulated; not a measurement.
{"series": "The ideal strength of fluorite-type crystals in biaxial tension in (1 0 0)", "what_changes": "the crystal", "about": "These values are gathered from the members' own records, and the series may have further members that aren't given here. A pair of members is compared in the methods that have both. The methods disagree on it if two put it in opposite orders, each by more than any stated margin, and it's otherwise too close to tell if one is within that margin. Signs are counted likewise. A percentage is null where the mean size is within the margin. Agreement between methods doesn't show that they're right.", "quantities": [{"quantity": "the peak stress, in GPa", "methods_and_checks": ["The ideal strength is the first peak of the true stress against the engineering strain, along a path that keeps the cell's periodicity and the symmetry that the load leaves. It is an upper bound for a crystal with no defects, and real ones usually fail far below it. Each functional followed its own path in VASP 6.6.1 (a patched build). Values of this sort haven't been checked against measurements."], "members": [{"member": "fluorite-type CoSi2", "note": "In r²SCAN the path becomes unstable at about 13.3% strain and 26.3 GPa, which is 81% of its highest stress, by a soft phonon at q = (0, 1, 0). Beyond that the crystal would leave this path. It may fail there, or turn into a less symmetric form that carries more, which wasn't followed.", "r2SCAN": 32.4, "PBEsol": 32.7, "RPBE": 27.7}, {"member": "fluorite-type PtAl2", "note": "In r²SCAN the path becomes unstable at about 11.5% strain and 17.9 GPa, which is 75% of its highest stress, by a long elastic wave that runs along about (0, 0, 1) in x, y and z and moves the atoms along (1, 0, 0). Beyond that the crystal would leave this path. It may fail there, or turn into a less symmetric form that carries more, which wasn't followed.", "r2SCAN": 23.8, "PBEsol": 23.7, "RPBE": 19.9}], "agreement": {"margin": 0.2, "all methods": {"on_each_member's_sign": {"agree": 2, "disagree": 0}, "on_each_pair's_order": {"agree": 1, "disagree": 0}}, "PBEsol against r2SCAN": {"on_each_member's_sign": {"agree": 2, "disagree": 0}, "on_each_pair's_order": {"agree": 1, "disagree": 0}, "mean_difference": 0.1, "mean_absolute_difference_as_percent_of_the_mean_size": 0.7, "mean_absolute_difference_in_changes_between_members_as_percent_of_their_mean_size": 4.7}, "RPBE against r2SCAN": {"on_each_member's_sign": {"agree": 2, "disagree": 0}, "on_each_pair's_order": {"agree": 1, "disagree": 0}, "mean_difference": -4.3, "mean_absolute_difference_as_percent_of_the_mean_size": 15.3, "mean_absolute_difference_in_changes_between_members_as_percent_of_their_mean_size": 9.3}}}, {"quantity": "the strain at the peak, in per cent", "methods_and_checks": ["The ideal strength is the first peak of the true stress against the engineering strain, along a path that keeps the cell's periodicity and the symmetry that the load leaves. It is an upper bound for a crystal with no defects, and real ones usually fail far below it. Each functional followed its own path in VASP 6.6.1 (a patched build). Values of this sort haven't been checked against measurements."], "members": [{"member": "fluorite-type CoSi2", "note": "In r²SCAN the path becomes unstable at about 13.3% strain and 26.3 GPa, which is 81% of its highest stress, by a soft phonon at q = (0, 1, 0). Beyond that the crystal would leave this path. It may fail there, or turn into a less symmetric form that carries more, which wasn't followed.", "r2SCAN": 24.0, "PBEsol": 24.0, "RPBE": 24.0}, {"member": "fluorite-type PtAl2", "note": "In r²SCAN the path becomes unstable at about 11.5% strain and 17.9 GPa, which is 75% of its highest stress, by a long elastic wave that runs along about (0, 0, 1) in x, y and z and moves the atoms along (1, 0, 0). Beyond that the crystal would leave this path. It may fail there, or turn into a less symmetric form that carries more, which wasn't followed.", "r2SCAN": 24.0, "PBEsol": 26.0, "RPBE": 24.0}], "agreement": {"margin": 2.0, "all methods": {"on_each_member's_sign": {"agree": 2, "disagree": 0}, "on_each_pair's_order": {"agree": 0, "disagree": 0, "too_close_to_tell": 1}}, "PBEsol against r2SCAN": {"on_each_member's_sign": {"agree": 2, "disagree": 0}, "on_each_pair's_order": {"agree": 0, "disagree": 0, "too_close_to_tell": 1}, "mean_difference": 1.0, "mean_absolute_difference_as_percent_of_the_mean_size": 4.2, "mean_absolute_difference_in_changes_between_members_as_percent_of_their_mean_size": null}, "RPBE against r2SCAN": {"on_each_member's_sign": {"agree": 2, "disagree": 0}, "on_each_pair's_order": {"agree": 0, "disagree": 0, "too_close_to_tell": 1}, "mean_difference": 0.0, "mean_absolute_difference_as_percent_of_the_mean_size": 0.0, "mean_absolute_difference_in_changes_between_members_as_percent_of_their_mean_size": null}}}]}